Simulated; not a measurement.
{"series": "Wet etching by H₃PO₄ with H₃O⁺, with 3 further water molecules: Si–NH₂, with NH₂ or NHSiH₃ on the centre", "what_changes": "the number of NHSiH₃ groups on the centre", "about": "These values are gathered from the members' own records, and the series may have further members that aren't given here. A pair of members is compared in the methods that have both. The methods disagree on it if two put it in opposite orders, each by more than any stated margin, and it's otherwise too close to tell if one is within that margin. Signs are counted likewise. A percentage is null where the mean size is within the margin. Agreement between methods doesn't show that they're right.", "quantities": [{"quantity": "the free-energy barrier at 25 °C, in kJ/mol, as the largest rise from the separate reactants, their complex or an intermediate", "methods_and_checks": ["Each cluster is a free molecule, whose name gives the bond that breaks after a dash, or as atoms 1 and 2 of its SMILES, and one step's rate isn't a film's etch rate. The functionals' values are def2-TZVPD single points by PySCF 2.15.1, in SMD water unless another continuum is named, on B3LYP-D4's structures, which a learned potential proposed, and with B3LYP-D4's vibrations. Any CCSD(T) is Psi4 1.11's DLPNO, with MP2's correction to the basis limit and ωB97M-V's solvation. The separate reactants are the cluster alone, and the etchant with its waters, each at 1 mol/L but for water, which is pure. Every method's barrier is along the path whose top is the lowest found by ωB97M-V, though it may start from a minimum beside that path, and every method's highest free energy is on that same path, which needn't be the lowest by the other methods. These calculations missed their check against measurements. ωB97M-V's barriers are 13 kJ/mol (17%) off on average for molecules in water, and order 49 of 53 clearly different pairs rightly, but its differences are about as far off as the measured ones are large. Against films' etch rates it's 27 kJ/mol (30%) off for Si, Ge and their compounds, and 44 (54%) too low for metals' oxides. It orders only 24 of 35 clear pairs of films rightly, and wrongly makes nitride faster than silica in dilute HF, and Ge slower than Si in H₂O₂.", "The etchant's parts start together, and the cost of bringing them together from a dilute bath is left out."], "members": [{"member": "Si(NH₂)₃–NH₂", "note": "Associative. Its zero leaves out the coming together of H₃PO₄ and H₃O⁺ from a dilute bath, whose free energy is +10 kJ/mol by ωB97M-V at 1 mol/L, from three waters round each.", "ωB97M-V": 58.8, "PBE0-D3(BJ)": 58.5, "r²SCAN-D4": 56.6, "LC-ωPBE-D3(BJ)": 63.0, "ωB97M-V in C-PCM": 72.6}, {"member": "Si(NHSiH₃)₂(NH₂)–NH₂", "note": "Associative. Its zero leaves out the coming together of H₃PO₄ and H₃O⁺ from a dilute bath, whose free energy is +10 kJ/mol by ωB97M-V at 1 mol/L, from three waters round each.", "ωB97M-V": 24.7, "PBE0-D3(BJ)": 27.4, "r²SCAN-D4": 26.4, "LC-ωPBE-D3(BJ)": 31.1, "ωB97M-V in C-PCM": 20.6}], "agreement": {"margin": 4.0, "all methods": {"on_each_member's_sign": {"agree": 2, "disagree": 0}, "on_each_pair's_order": {"agree": 1, "disagree": 0}}, "PBE0-D3(BJ) against ωB97M-V": {"on_each_member's_sign": {"agree": 2, "disagree": 0}, "on_each_pair's_order": {"agree": 1, "disagree": 0}, "mean_difference": 1.2, "mean_absolute_difference_as_percent_of_the_mean_size": 3.6, "mean_absolute_difference_in_changes_between_members_as_percent_of_their_mean_size": 8.8}, "r²SCAN-D4 against ωB97M-V": {"on_each_member's_sign": {"agree": 2, "disagree": 0}, "on_each_pair's_order": {"agree": 1, "disagree": 0}, "mean_difference": -0.25, "mean_absolute_difference_as_percent_of_the_mean_size": 4.7, "mean_absolute_difference_in_changes_between_members_as_percent_of_their_mean_size": 11.4}, "LC-ωPBE-D3(BJ) against ωB97M-V": {"on_each_member's_sign": {"agree": 2, "disagree": 0}, "on_each_pair's_order": {"agree": 1, "disagree": 0}, "mean_difference": 5.3, "mean_absolute_difference_as_percent_of_the_mean_size": 12.7, "mean_absolute_difference_in_changes_between_members_as_percent_of_their_mean_size": 6.5}, "ωB97M-V in C-PCM against ωB97M-V": {"on_each_member's_sign": {"agree": 2, "disagree": 0}, "on_each_pair's_order": {"agree": 1, "disagree": 0}, "mean_difference": 4.85, "mean_absolute_difference_as_percent_of_the_mean_size": 21.4, "mean_absolute_difference_in_changes_between_members_as_percent_of_their_mean_size": 52.5}}}, {"quantity": "the path's highest free energy above the separate reactants at 25 °C, in kJ/mol", "methods_and_checks": ["Each cluster is a free molecule, whose name gives the bond that breaks after a dash, or as atoms 1 and 2 of its SMILES, and one step's rate isn't a film's etch rate. The functionals' values are def2-TZVPD single points by PySCF 2.15.1, in SMD water unless another continuum is named, on B3LYP-D4's structures, which a learned potential proposed, and with B3LYP-D4's vibrations. Any CCSD(T) is Psi4 1.11's DLPNO, with MP2's correction to the basis limit and ωB97M-V's solvation. The separate reactants are the cluster alone, and the etchant with its waters, each at 1 mol/L but for water, which is pure. Every method's barrier is along the path whose top is the lowest found by ωB97M-V, though it may start from a minimum beside that path, and every method's highest free energy is on that same path, which needn't be the lowest by the other methods. These calculations missed their check against measurements. ωB97M-V's barriers are 13 kJ/mol (17%) off on average for molecules in water, and order 49 of 53 clearly different pairs rightly, but its differences are about as far off as the measured ones are large. Against films' etch rates it's 27 kJ/mol (30%) off for Si, Ge and their compounds, and 44 (54%) too low for metals' oxides. It orders only 24 of 35 clear pairs of films rightly, and wrongly makes nitride faster than silica in dilute HF, and Ge slower than Si in H₂O₂.", "The etchant's parts start together, and the cost of bringing them together from a dilute bath is left out."], "members": [{"member": "Si(NH₂)₃–NH₂", "ωB97M-V": -31.5, "PBE0-D3(BJ)": -37.2, "r²SCAN-D4": -34.3, "LC-ωPBE-D3(BJ)": -33.9, "ωB97M-V in C-PCM": -12.1}, {"member": "Si(NHSiH₃)₂(NH₂)–NH₂", "ωB97M-V": -8.7, "PBE0-D3(BJ)": -11.8, "r²SCAN-D4": -3.6, "LC-ωPBE-D3(BJ)": -12.3, "ωB97M-V in C-PCM": -2.0}], "agreement": {"margin": 4.0, "all methods": {"on_each_member's_sign": {"agree": 1, "disagree": 0, "too_close_to_tell": 1}, "on_each_pair's_order": {"agree": 1, "disagree": 0}}, "PBE0-D3(BJ) against ωB97M-V": {"on_each_member's_sign": {"agree": 2, "disagree": 0}, "on_each_pair's_order": {"agree": 1, "disagree": 0}, "mean_difference": -4.4, "mean_absolute_difference_as_percent_of_the_mean_size": 21.9, "mean_absolute_difference_in_changes_between_members_as_percent_of_their_mean_size": 11.4}, "r²SCAN-D4 against ωB97M-V": {"on_each_member's_sign": {"agree": 1, "disagree": 0, "too_close_to_tell": 1}, "on_each_pair's_order": {"agree": 1, "disagree": 0}, "mean_difference": 1.15, "mean_absolute_difference_as_percent_of_the_mean_size": 19.7, "mean_absolute_difference_in_changes_between_members_as_percent_of_their_mean_size": 34.6}, "LC-ωPBE-D3(BJ) against ωB97M-V": {"on_each_member's_sign": {"agree": 2, "disagree": 0}, "on_each_pair's_order": {"agree": 1, "disagree": 0}, "mean_difference": -3.0, "mean_absolute_difference_as_percent_of_the_mean_size": 14.9, "mean_absolute_difference_in_changes_between_members_as_percent_of_their_mean_size": 5.3}, "ωB97M-V in C-PCM against ωB97M-V": {"on_each_member's_sign": {"agree": 1, "disagree": 0, "too_close_to_tell": 1}, "on_each_pair's_order": {"agree": 1, "disagree": 0}, "mean_difference": 13.0, "mean_absolute_difference_as_percent_of_the_mean_size": 64.9, "mean_absolute_difference_in_changes_between_members_as_percent_of_their_mean_size": 55.7}}}]}